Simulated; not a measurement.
{"property": "how strain changes a point defect's energies", "host": "zinc-blende AlAs", "formula": "AlAs", "defect": "Te on a site of As paired with a vacancy of Al", "symbol": "Te_As–v_Al", "method": "Plane-wave PAW DFT, in a supercell of 256 sites with one k-point away from Γ, Gaussian smearing of 0.01 eV and no symmetry, at 0 K and without vibrations, dispersion or spin–orbit coupling. Each charge starts from its own lowest site, structure and spin, which a search of many sites, rebonded shapes and random moves had found in r²SCAN and HSE06, without strain and with an older build. Other low shapes or spins were tried again here, and any that came lower was taken. HSE06 relaxed the atoms to 0.005 eV/Å without strain, and to 0.01 at each strain of the series. DD-r²SCAN and r²SCAN each moved the atoms again, without strain. Each method has its own lattice and elastic constants, and its cutoff's middle is 390 eV in HSE06, 450 eV in DD-r²SCAN and 450 eV in r²SCAN. DD-r²SCAN is a dielectric-dependent global hybrid on r²SCAN, whose 12.1% of exact exchange is the inverse of r²SCAN's optical permittivity. G₀W₀ gives only the slope of the host's gap, on r²SCAN's orbitals and lattice and among 6×6×6 k-points. Each relaxed cell was searched for lower electronic states, with an open shell's net spin held. A strained one starts from the unstrained structure and magnetic order, so another form may come lower under strain. Dipoles come from the stress less the perfect supercell's, averaged over the defect's own symmetry. Charged formation energies have Kumagai and Oba's correction, with r²SCAN's static permittivity and its slope in the strain. Their dipoles take the band edge's own slope, in place of the program's estimated offset.", "known_error": "Against measurements, and as a share of their mean size, HSE06 missed the volumes of 12 dopants in Si, Ge, GaAs and diamond by 20% on average, the pressure shifts of 16 levels in Si, Ge, GaAs and InP by 19%, and the traceless dipoles of 6 defects in Si and diamond by 26%, with every clear sign right. Most of those levels' shifts are largely the band's own. No other host was checked, and so no oxide or nitride.", "definitions": "Strain and stress are positive in tension. The conventional cell's a lies along x and its b in the plane of x and y, and tensors are listed as xx, yy, zz, yz, xz and xy. The elastic dipole is minus the formation energy's slope in the strain, with the atoms' chemical potentials fixed. The relaxation volume is that energy's slope in the pressure, where 1 Å³ is 6.24 meV/GPa. It's the crystal's change of volume at a fixed number of sites. An atom's listed neighbours are only its nearest, and may leave out bonds that are over about a tenth longer. So these volumes and the series leave out the new site that a vacancy's atom may take elsewhere, which its formation volume and enthalpy would include. A charged defect's values depend on where its electrons go, and have the Fermi level tied to the valence band's top unless they name the conduction band. Where a strain splits either edge, dipoles and slopes take its mean, while the series takes the highest valence state and the lowest conduction one. Under biaxial strain the crystal is a film on the named plane with a free face, and under uniaxial stress a bar along the named direction with free sides, both by linear elasticity. Slopes are for the printed orientation under each equivalent plane or direction. The series takes at each sign the one that lowers the energy most, as if the defect could turn. Each charge is oriented and turned by itself, so the difference of two charges' printed slopes needn't be a level's.", "notes": ["At the charge 0: Another spin lay close in the search, so the spin is uncertain.", "By the search it can also take the charge +1, at which it wasn't strained.", "At a biaxial strain of -2% in HSE06, the charge 0 may have changed its form, as an atom moved 0.33 Å and its spin moved.", "At a biaxial strain of -2% in HSE06, the charge -1 may have changed its form, as an atom moved 0.36 Å and its spin moved."], "host_crystal": {"space_group": "F-43m", "a_b_c_Å": {"HSE06": [5.683, 5.683, 5.683], "DD-r²SCAN": [5.668, 5.668, 5.668], "r²SCAN": [5.679, 5.679, 5.679]}, "volume_per_atom_Å3": {"HSE06": 22.94, "DD-r²SCAN": 22.76, "r²SCAN": 22.89}, "bulk_modulus_GPa": {"HSE06": 76, "DD-r²SCAN": 78, "r²SCAN": 76}, "elastic_constants_in_HSE06_GPa": {"C11": 116, "C12": 55, "C44": 57}, "band_gap_eV": {"HSE06": 2.09, "DD-r²SCAN": 2.34, "r²SCAN": 1.81}, "gap_under_pressure_meV_per_GPa": {"HSE06": -21.4, "DD-r²SCAN": -18.2, "r²SCAN": -19.6, "G₀W₀": -13.2}, "dipole_to_add_per_unit_charge_for_the_conduction_band_in_HSE06_eV": [-1.6, -1.6, -1.6, 0.0, 0.0, 0.0]}, "states": [{"charge": 0, "net_spin_μB": 2, "structure_in_HSE06": {"point_group_within_0.04_Å": "m", "in_words": "One Te has 3 Al at 2.63 to 2.65 Å, and lies 0.25 Å from a site of As, which in the perfect crystal has 4 neighbours at a mean 2.46 Å. A site of Al, which in the perfect crystal has 4 neighbours at a mean 2.46 Å, is empty, with 1 Te at 2.22 Å, 1 As at 2.23 Å and 2 As at 2.57 Å from its middle. The largest moments, in μB, are 0.58 on As, 0.58 on As and 0.13 on As.", "nearest_atoms_Å": ["Te -0.65 0.62 0.65", "As 1.96 0.61 -1.96", "As -0.82 -2.10 -2.15", "As 2.15 -2.10 0.82", "Al -2.27 -0.66 2.27", "Al 0.69 2.27 2.23", "Al -2.23 2.27 -0.69"]}, "Bader_charges_and_volumes_in_HSE06": "Te -1.36 e and 44.6 Å³; the perfect host's Al +2.07 e and 7.4 Å³; the perfect host's As -2.07 e and 38.5 Å³", "elastic_dipole_eV": {"HSE06": [1.7, -0.3, 1.7, 0.4, -1.7, -0.4], "DD-r²SCAN": [2.1, 0.1, 2.1, 0.3, -1.8, -0.3], "r²SCAN": [1.2, 0.0, 1.2, 1.1, -1.7, -1.1]}, "relaxation_volume_Å3": {"HSE06": 2.1, "DD-r²SCAN": 2.9, "r²SCAN": 1.7}, "slopes_of_the_formation_energy": {"meV_per_%_of_biaxial_strain": {"(0 0 1), (1 0 0)": {"HSE06": 2, "DD-r²SCAN": -2, "r²SCAN": 0}, "(0 1 0)": {"HSE06": -36, "DD-r²SCAN": -41, "r²SCAN": -25}}, "meV_per_%_of_strain_under_uniaxial_stress": {"[1 1 0], [0 1 -1]": {"HSE06": 5, "DD-r²SCAN": 2, "r²SCAN": 11}, "[1 -1 0], [0 1 1]": {"HSE06": -3, "DD-r²SCAN": -4, "r²SCAN": -11}, "[1 0 -1]": {"HSE06": -35, "DD-r²SCAN": -38, "r²SCAN": -29}, "[1 0 1]": {"HSE06": 0, "DD-r²SCAN": -2, "r²SCAN": 4}}}}, {"charge": -1, "net_spin_μB": 1, "structure_in_HSE06": {"point_group_within_0.04_Å": "m", "in_words": "One Te has 3 Al at 2.63 to 2.65 Å, and lies 0.24 Å from a site of As, which in the perfect crystal has 4 neighbours at a mean 2.46 Å. A site of Al, which in the perfect crystal has 4 neighbours at a mean 2.46 Å, is empty, with 1 Te at 2.23 Å, 2 As at 2.24 Å and 1 As at 2.57 Å from its middle. The largest moments, in μB, are 0.59 on As.", "nearest_atoms_Å": ["Te 0.66 0.64 -0.64", "As -1.93 -1.97 -0.64", "As -1.93 0.64 1.97", "As 0.81 -2.13 2.13", "Al 2.23 2.28 0.68", "Al 2.23 -0.68 -2.28", "Al -0.71 2.24 -2.24"]}, "Bader_charges_and_volumes_in_HSE06": "Te -1.36 e and 43.6 Å³", "elastic_dipole_eV": {"HSE06": [-0.9, -0.2, -0.2, 2.1, -1.3, 1.3], "DD-r²SCAN": [-0.3, 0.4, 0.4, 2.2, -1.4, 1.4], "r²SCAN": [-0.8, 0.2, 0.2, 2.1, -1.5, 1.5]}, "relaxation_volume_Å3": {"HSE06": -0.9, "DD-r²SCAN": 0.3, "r²SCAN": -0.3}, "relaxation_volume_with_the_Fermi_level_at_the_conduction_band_Å3": {"HSE06": 2.5, "DD-r²SCAN": 3.2, "r²SCAN": 2.9}, "slopes_of_the_formation_energy": {"meV_per_%_of_biaxial_strain": {"(0 0 1), (0 1 0)": {"HSE06": 9, "DD-r²SCAN": 3, "r²SCAN": 8}, "(1 0 0)": {"HSE06": -4, "DD-r²SCAN": -10, "r²SCAN": -12}}, "meV_per_%_of_strain_under_uniaxial_stress": {"[1 1 0], [1 0 -1]": {"HSE06": -9, "DD-r²SCAN": -13, "r²SCAN": -11}, "[1 -1 0], [0 1 -1], [1 0 1]": {"HSE06": 18, "DD-r²SCAN": 16, "r²SCAN": 18}, "[0 1 1]": {"HSE06": -23, "DD-r²SCAN": -27, "r²SCAN": -27}}}}, {"charge": -2, "net_spin_μB": 0, "structure_in_HSE06": {"point_group_within_0.04_Å": "3m", "in_words": "One Te has 3 Al at 2.63 Å, and lies 0.24 Å from a site of As, which in the perfect crystal has 4 neighbours at a mean 2.46 Å. A site of Al, which in the perfect crystal has 4 neighbours at a mean 2.46 Å, is empty, with 1 Te at 2.22 Å and 3 As at 2.25 Å from its middle.", "nearest_atoms_Å": ["Te 0.64 0.64 -0.64", "As -1.94 -1.94 -0.66", "As 0.66 -1.94 1.94", "As -1.94 0.66 1.94", "Al -0.69 2.24 -2.24", "Al 2.24 2.24 0.69", "Al 2.24 -0.69 -2.24"]}, "Bader_charges_and_volumes_in_HSE06": "Te -1.36 e and 42.8 Å³", "elastic_dipole_eV": {"HSE06": [-1.2, -1.2, -1.2, 0.6, 0.6, -0.6], "DD-r²SCAN": [-0.4, -0.4, -0.4, 0.7, 0.7, -0.7], "r²SCAN": [-0.6, -0.6, -0.6, 0.7, 0.7, -0.7]}, "relaxation_volume_Å3": {"HSE06": -2.6, "DD-r²SCAN": -0.9, "r²SCAN": -1.2}, "relaxation_volume_with_the_Fermi_level_at_the_conduction_band_Å3": {"HSE06": 4.3, "DD-r²SCAN": 5.0, "r²SCAN": 5.1}, "slopes_of_the_formation_energy": {"meV_per_%_of_biaxial_strain": {"(0 0 1), (0 1 0), (1 0 0)": {"HSE06": 13, "DD-r²SCAN": 4, "r²SCAN": 6}}, "meV_per_%_of_strain_under_uniaxial_stress": {"[1 1 0], [1 0 -1], [0 1 -1]": {"HSE06": 13, "DD-r²SCAN": 9, "r²SCAN": 10}, "[1 -1 0], [0 1 1], [1 0 1]": {"HSE06": 0, "DD-r²SCAN": -5, "r²SCAN": -4}}}}], "levels": [{"transition": "(0/-1)", "above_the_valence_band_eV": {"HSE06": 0.74, "DD-r²SCAN": 0.86, "r²SCAN": 0.58}, "growth_of_its_distance_from_the_valence_band_meV_per_GPa": {"HSE06": -19, "DD-r²SCAN": -16, "r²SCAN": -12}, "growth_of_its_distance_from_the_conduction_band_meV_per_GPa": {"HSE06": -2, "DD-r²SCAN": -2, "r²SCAN": -7}}, {"transition": "(-1/-2)", "above_the_valence_band_eV": {"HSE06": 1.07, "DD-r²SCAN": 1.2, "r²SCAN": 0.9}, "growth_of_its_distance_from_the_valence_band_meV_per_GPa": {"HSE06": -10, "DD-r²SCAN": -7, "r²SCAN": -6}, "growth_of_its_distance_from_the_conduction_band_meV_per_GPa": {"HSE06": -11, "DD-r²SCAN": -11, "r²SCAN": -14}}], "agreement_of_the_methods": "Each of the defect's volumes and slopes has 3 methods. Of the 20 that aren't close to zero, they differ on the sign of 1 (the volume of the charge -1), and their range is a median 40% of the largest size. They agree on the order of the charges' volumes.", "series_in_HSE06": {"hydrostatic_pressure": {"volume_change_%": [-1.5, 0.0, 1.5], "pressure_GPa": [1.17, 0.0, -1.1], "band_gap_eV": [2.066, 2.091, 2.114], "charge_0": {"change_in_formation_energy_meV": [6, 0, -24], "mean_distance_from_Te_to_its_3_nearest_Al_Å": [2.634, 2.644, 2.653], "mean_distance_from_an_empty_site_of_Al_to_its_neighbours_Å": [2.343, 2.395, 2.444]}, "charge_-1": {"change_in_formation_energy_meV": [-15, 0, -2], "mean_distance_from_Te_to_its_3_nearest_Al_Å": [2.625, 2.635, 2.644], "mean_distance_from_an_empty_site_of_Al_to_its_neighbours_Å": [2.278, 2.319, 2.362]}, "charge_-2": {"change_in_formation_energy_meV": [-28, 0, 11], "mean_distance_from_Te_to_its_3_nearest_Al_Å": [2.618, 2.628, 2.639], "mean_distance_from_an_empty_site_of_Al_to_its_neighbours_Å": [2.213, 2.247, 2.283]}, "(0/-1)_above_the_valence_band_eV": [0.72, 0.741, 0.763], "(-1/-2)_above_the_valence_band_eV": [1.061, 1.074, 1.087]}, "biaxial_strain_on_(0 0 1)_unless_another_is_named": {"strain_%": [-2.0, -1.0, 0.0, 1.0, 2.0], "stress_GPa": [-2.53, -1.23, 0.0, 1.15, 2.24], "volume_change_per_unit_strain": 1.05, "band_gap_eV": [1.918, 2.006, 2.091, 1.98, 1.877], "rise_of_the_valence_top_beyond_its_mean_slope_meV": [76, 36, 0, 65, 129], "what_spin–orbit_coupling_would_add_to_that_rise_meV": [1, 0, 0, -27, -43], "charge_0": {"plane": ["(0 0 1)", "(0 0 1)", null, "(0 1 0)", "(0 1 0)"], "change_in_formation_energy_meV": [-93, -20, 0, -45, -105], "mean_distance_from_Te_to_its_3_nearest_Al_Å": [2.632, 2.638, 2.644, 2.652, 2.661], "mean_distance_from_an_empty_site_of_Al_to_its_neighbours_Å": [2.298, 2.355, 2.395, 2.428, 2.461]}, "charge_-1": {"plane": ["(0 0 1)", "(0 0 1)", null, "(1 0 0)", "(1 0 0)"], "change_in_formation_energy_meV": [-166, -59, 0, -79, -174], "mean_distance_from_Te_to_its_3_nearest_Al_Å": [2.617, 2.626, 2.635, 2.639, 2.646], "mean_distance_from_an_empty_site_of_Al_to_its_neighbours_Å": [2.225, 2.286, 2.319, 2.346, 2.374]}, "charge_-2": {"change_in_formation_energy_meV": [-207, -92, 0, -125, -261], "mean_distance_from_Te_to_its_3_nearest_Al_Å": [2.614, 2.621, 2.628, 2.635, 2.643], "mean_distance_from_an_empty_site_of_Al_to_its_neighbours_Å": [2.201, 2.223, 2.247, 2.273, 2.299]}, "(0/-1)_above_the_valence_band_eV": [0.668, 0.703, 0.741, 0.707, 0.672], "(-1/-2)_above_the_valence_band_eV": [1.032, 1.041, 1.074, 1.028, 0.987]}, "uniaxial_stress_along_[1 1 0]_unless_another_is_named": {"strain_%": [-1.0, 0.0, 1.0], "stress_GPa": [-1.19, 0.0, 1.14], "volume_change_per_unit_strain": 0.51, "band_gap_eV": [2.005, 2.091, 2.03], "rise_of_the_valence_top_beyond_its_mean_slope_meV": [62, 0, 31], "what_spin–orbit_coupling_would_add_to_that_rise_meV": [-25, 0, -3], "charge_0": {"direction": ["[1 1 0]", null, "[1 0 -1]"], "change_in_formation_energy_meV": [-16, 0, -36], "mean_distance_from_Te_to_its_3_nearest_Al_Å": [2.637, 2.644, 2.647], "mean_distance_from_an_empty_site_of_Al_to_its_neighbours_Å": [2.367, 2.395, 2.407]}, "charge_-1": {"direction": ["[0 1 -1]", null, "[0 1 1]"], "change_in_formation_energy_meV": [-87, 0, -57], "mean_distance_from_Te_to_its_3_nearest_Al_Å": [2.635, 2.635, 2.64], "mean_distance_from_an_empty_site_of_Al_to_its_neighbours_Å": [2.307, 2.319, 2.332]}, "charge_-2": {"direction": ["[1 1 0]", null, "[1 -1 0]"], "change_in_formation_energy_meV": [-139, 0, -66], "mean_distance_from_Te_to_its_3_nearest_Al_Å": [2.626, 2.628, 2.633], "mean_distance_from_an_empty_site_of_Al_to_its_neighbours_Å": [2.237, 2.247, 2.26]}, "(0/-1)_above_the_valence_band_eV": [0.67, 0.741, 0.72], "(-1/-2)_above_the_valence_band_eV": [1.022, 1.074, 1.065]}}, "run_times": ["r²SCAN relaxation and search for lower states of the perfect supercell, in the DFT code (256 atoms): 180 s on 32 vCPUs (AMD EPYC).", "r²SCAN relaxation, in the DFT code, 3 runs (255 atoms): 662 to 1,269 s each on 16 vCPUs (Intel Xeon 6975P-C, Intel Xeon Platinum 8375C).", "HSE06 relaxation and search for lower states of the perfect supercell, in the DFT code (256 atoms): 62 s on one H200.", "HSE06 relaxation, in the DFT code, 2 runs (255 atoms): 33 to 39 s each on one H100.", "HSE06 relaxation and search for lower states, in the DFT code, 3 runs (255 atoms): 75 to 90 s each on one H100.", "HSE06 relaxations and searches for lower states under strain of the perfect supercell, in the DFT code, 6 runs (256 atoms): 112 to 215 s each on one H200.", "HSE06 relaxations and searches for lower states under strain of the perfect supercell, in the DFT code, 3 runs (256 atoms): 128 to 234 s each on one H100.", "HSE06 relaxations and searches for lower states under strain, in the DFT code, 3 runs (255 atoms): 527 to 567 s each on one H100.", "DD-r²SCAN relaxation and search for lower states of the perfect supercell, in the DFT code (256 atoms): 93 s on one H100.", "DD-r²SCAN relaxation and search for lower states, in the DFT code, 3 runs (255 atoms): 90 to 107 s each on one H100.", "r²SCAN relaxation and search for lower states, in the DFT code, 3 runs (255 atoms): 376 to 1,053 s each on 32 vCPUs (AMD EPYC 9755, Intel Xeon 6975P-C)."]}